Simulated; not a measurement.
{"formula": "FrCuSb2S4", "space_group": "C2/c", "property": "relaxed structure and formation energy", "method": {"name": "r²SCAN+rVV10", "program": "dft", "known_error": "On compounds with a large volume per atom in our tests, it missed measured formation enthalpies by 0.06 eV per atom and volumes by 1.7% on average."}, "notes": ["A learned potential took the relaxation's first steps, and DFT finished it. No distortion of lower symmetry was looked for, except any that an order of spins or orbitals brings, so the crystal may be unstable against one.", "The values with spin–orbit coupling rest on a further run, with no atom moved. All the others leave it out.", "The hull is built from a list of measured and predicted phases of these elements, in the same method. Most of those were relaxed by a learned potential and then loosely by DFT, which in a few left the potential's cell as it was.", "A label such as S1 counts that element's sites, in the structure's order.", "Our list of phases has no other structure of this formula, so none was compared.", "Nearly all the compounds of Fr from which the hull is built are copies of like elements' compounds, so a missing competing phase is likelier than usual.", "Francium has no stable isotope, so this crystal is radioactive.", "r²SCAN+rVV10 puts Cu's and Ag's filled d levels too high, so such a compound's gap is typically 0.6 to 1.1 eV too narrow, and can close."], "structure": {"cell": {"a": 7.697, "b": 11.099, "c": 10.761, "beta": 104.68}, "sites": [["Fr", "4e", 0, 0.0057, 0.25], ["Cu", "4e", 0, 0.384, 0.25], ["Sb", "8f", 0.0435, 0.3465, 0.9257], ["S", "8f", 0.1817, 0.4541, 0.4336], ["S", "8f", 0.1817, 0.2656, 0.1392]], "relaxed_in": "r²SCAN+rVV10", "before_relaxation": {"source": "a guess, made by putting other elements into another crystal's structure, with its cell estimated from like compounds, by learned potentials and a fit to DFT's volumes", "space_group": "C2/c", "cell": {"a": 7.732, "b": 11.234, "c": 10.975, "beta": 104.08}, "sites": [["Fr", "4e", 0, 0.014, 0.25], ["Cu", "4e", 0, 0.3962, 0.25], ["Sb", "8f", 0.0437, 0.3433, 0.9312], ["S", "8f", 0.1837, 0.4593, 0.4314], ["S", "8f", 0.1897, 0.2716, 0.1428]]}}, "values": {"formation_energy_eV_per_atom": -0.59, "energy_above_hull_meV_per_atom": 9, "band_gap_eV": 1.29, "gap_is_direct": false, "least_direct_gap_eV": 1.4, "density_g_per_cm3": 4.92, "volume_Å3_per_atom": 27.79, "magnetic_order": "none", "formation_energy_with_spin_orbit_eV_per_atom": -0.586, "band_gap_with_spin_orbit_eV": 1.28, "least_direct_gap_with_spin_orbit_eV": 1.38, "dimensions_of_bonding": 3, "is_polar": false, "nearest_neighbours_Å": {"Cu–S": 2.25, "Sb–S": 2.45, "Fr–S": 3.54}, "neighbours": {"Fr": "8 S at 3.54 to 3.68 Å", "Cu": "4 S (2 at 2.25 and 2 at 2.44 Å) [CuS₄, with angles of 94, 108, 115 and 140°]", "Sb": "4 S (2 at 2.45, 1 at 2.69 and 1 at 2.84 Å) [SbS₄, all to one side, with angles of 80 to 163°]", "S1": "1 Cu at 2.25 Å, 2 Sb at 2.45 and 2.84 Å and 2 Fr at 3.56 and 3.68 Å", "S2": "1 Cu at 2.44 Å, 2 Sb at 2.45 and 2.69 Å and 2 Fr at 3.54 and 3.61 Å"}, "shortest_distances_of_other_pairs_Å": {"Cu–Sb": 3.51, "Sb–Sb": 3.67}, "lowest_mixture_of_other_formulas": [{"formula": "Fr2Sb4S7", "space_group": "P2_1/c", "share_of_atoms": 0.361, "formation_energy_eV_per_atom": -0.664, "structure_is_by_analogy": true}, {"formula": "Cu9Sb4S12", "space_group": "R3", "share_of_atoms": 0.347, "formation_energy_eV_per_atom": -0.347, "structure_is_by_analogy": true}, {"formula": "FrSbS2", "space_group": "P2_1/c", "share_of_atoms": 0.278, "formation_energy_eV_per_atom": -0.861, "structure_is_by_analogy": true}, {"formula": "Sb", "share_of_atoms": 0.014}], "energy_above_that_mixture_meV_per_atom": 9}, "notes_on_the_results": {"notes": ["Through its 4 S, Cu shares edges with 2 Sb, and corners with 4 Sb. Through its 4 S, Sb shares edges with 1 Cu and 2 Sb, and corners with 2 Cu. That count leaves out Fr.", "The formation energy is relative to bcc Fr (a calculated form, as the solid has never been made), fcc Cu, rhombohedral Sb and orthorhombic S₈.", "The relaxed crystal is itself among the listed phases, one built by analogy with a form of CsCuSb₂S₄.", "No moments survive from a start with parallel spins.", "The band gap is indirect, from a point near k = (0.17, 0, −0.49) to a point near k = (0.47, 0, −0.53). At their nearest, the two edges' k-points lie 0.25 Å⁻¹ apart. The least direct gap lies at a point near k = (0, 0.29, 0). Here k is in the reciprocal axes of the conventional cell."]}, "run_times": {"relaxation_and_ground_state": ["The learned potential PET-MAD, first guess at the structure, which DFT may not use (16 atoms): 14 s on 4 vCPUs (AMD EPYC).", "r²SCAN+rVV10 single point, 2 runs (16 atoms): 29 s (96 k-points) and 57 s (24 k-points, spin-polarised) on 16 vCPUs (Intel Xeon).", "r²SCAN+rVV10 single point (16 atoms, 18 k-points): 25 s on 4 vCPUs (AMD EPYC).", "r²SCAN+rVV10 relaxation (16 atoms, 24 k-points, 9 steps): 54 s on 16 vCPUs (AMD EPYC).", "r²SCAN+rVV10 single point with band energies, 2 runs (16 atoms, 24 k-points): 14 s (bands at 78 k-points) and 22 s (bands at 45 k-points) on 16 vCPUs.", "r²SCAN+rVV10+SOC single point with band energies (16 atoms, 18 k-points, bands at 14 k-points): 95 s on 16 vCPUs (Intel Xeon).", "Together these used 75 vCPU-minutes."]}}